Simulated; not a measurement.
{"material": "Pbcm PbO(100) on F-43m CdSe(110)", "family": "junctions of semiconductors and insulators", "design": {"substrate": "CdSe F-43m", "film": "PbO", "fit": 1}, "method": "One abrupt interface between two stoichiometric slabs in vacuum, at 0 K, with the film strained to the substrate. Indices are on the axes of each space group's standard setting. Each crystal was relaxed beforehand in r²SCAN+rVV10 in VASP. The learned potential PET-MAD ranked its faces and endings, and with D3 chose the arrangement, and but for magnetic metals and some other magnets set the film's thinning and inner displacements and each slab's far face, which DFT holds as they are. r²SCAN+rVV10 in our DFT code (PAW, 480 eV, dipole correction) relaxed up to 6 Å on each side of the interface, and the same atoms of each slab alone, for up to three pairs of endings. The values are those of the pair with the highest work of separation less the cost of its two cuts, which is the potential's less what the bare slabs gain in DFT. Band edges are those of the unstrained bulk crystals in HSE06, plus any spin–orbit shift from r²SCAN in VASP, lined up by the atoms' potentials in each slab's middle, and followed to the interface along any field there.", "check_against_measurements": {"summary": "The valence offsets were compared with published measurements on 103 pairs, whatever face was measured, and the conduction offsets on 40, many of them derived from measured gaps. They were 0.91 and 0.93 eV off (root mean square). Half of the valence offsets were within 0.38 eV, but 19 missed by over 1 eV, and the worst by 3.9 eV. Sorted afterwards, those with a face that is said to be made neutral by a partly filled plane, or with a warning of a field, did no better than predicting no change, and those with a gap of over 6 eV were about 1.2 eV off. The work and the dipole are unchecked. About a fifth of the library was added after this comparison: most of its magnets, ordered alloys and semimetals, every crystal of over 24 atoms, and those with Pr, Nd or a noble gas.", "properties": {"valence offset": {"bar": "missed, with a mean error in a change of 0.92 eV, against a bar of 0.35 and 1.76 for predicting no change", "least_change_taken_as_resolved": "0.95 eV"}, "conduction offset": {"bar": "missed, with a mean error in a change of 0.70 eV, against a bar of 0.35 and 1.42 for predicting no change", "least_change_taken_as_resolved": "0.95 eV"}}}, "known_limit": "Our DFT code often warns that a k-mesh, which is shifted off Γ, lacks the crystal's symmetry. For 107 bulk crystals with that warning, the HSE06 gaps were within 0.1 eV of VASP's. Its effect on the slabs is untested.", "warnings": ["Nothing tests how far the two crystals would react in time, or whether this interface could be grown. Other faces, endings or oxygen contents can give very different values."], "substrate": {"formula": "CdSe", "space_group": "F-43m", "lattice_lengths_A": [6.111, 6.111, 6.111], "face": "(110)", "cells_in_the_ending": 1, "outer_planes_before_relaxing": "CdSe, CdSe at 2.2 Å", "on_the_relaxed_bare_face": "each element's outermost atom lies at a depth of 0.0 Å for Se and 0.7 Å for Cd", "hse06_gap_eV": 1.39, "r2scan_rvv10_gap_without_spin_orbit_coupling_eV": 1.01, "spin_orbit_coupling_included": true, "bare_ionisation_energy_eV": 6.18, "bare_electron_affinity_eV": 4.79}, "film": {"formula": "PbO", "space_group": "Pbcm", "lattice_lengths_A": [5.915, 5.502, 4.724], "face": "(100)", "cells_in_the_ending": 1, "outer_planes_before_relaxing": "Pb₂, O₂ at 0.6 Å, O₂ at 2.2 Å, Pb₂ at 2.7 Å", "on_the_relaxed_bare_face": "each element's outermost atom lies at a depth of 0.0 Å for Pb and 0.6 Å for O", "note": "The lattice lengths are the unstrained crystal's, and the bare levels the strained film's.", "hse06_gap_eV": 2.9, "r2scan_rvv10_gap_without_spin_orbit_coupling_eV": 2.45, "spin_orbit_coupling_included": true, "bare_ionisation_energy_eV": 5.43, "bare_electron_affinity_eV": 2.53}, "fit": "4 cells of PbO(100) on 4 of CdSe(110), with [01-1] along [1-1-2], in 105.6 Å² and 216 atoms; the film is strained by +3.3% and −1.7% in the plane and +0.1% along its normal", "values": {"valence_offset_eV": 0.49, "conduction_offset_eV": 2.0, "work_of_separation_J_per_m2": 0.24, "shortest_distance_across_A": 3.65, "interface_dipole_eV": -0.26, "alignment": "staggered (type II), with the lower conduction edge in CdSe and the higher valence edge in PbO"}, "standard_errors": {}, "definitions": {"valence_offset_eV": "The film's valence edge less the substrate's.", "conduction_offset_eV": "The film's conduction edge less the substrate's.", "work_of_separation_J_per_m2": "The energy to part the interface into two relaxed slabs, with the film still strained.", "shortest_distance_across_A": "The shortest distance between an atom of the substrate and one of the film.", "interface_dipole_eV": "How far joining raises the film's levels against the substrate's, from where a common vacuum level puts them."}, "search": ["the learned potential PET-MAD, with D3's dispersion, relaxed 32 placings, and has a work of separation of 0.30 J/m² for this one", "CdSe ends, before relaxing and in one cell of its face, in CdSe, CdSe at 2.2 Å", "PbO ends, before relaxing and in one cell of its face, in Pb₂, O₂ at 0.6 Å, O₂ at 2.2 Å, Pb₂ at 2.7 Å"], "other_endings": [], "bonding": "shortest distance across 3.65 Å (Pb–Se, the film's atom first); contacts within 1.17 times their covalent radii and 0.7 Å of both atoms' shortest: none", "structure": {"cell_A": [[4.321, 6.111, 0.0], [-12.963, 6.111, 0.0], [0.0, 0.0, 60.48]], "symbols": "Cd Se Cd Se Cd Se Cd Se Cd Se Cd Se Cd Se Cd Se Cd Se Cd Se Cd Se Cd Se Cd Se Cd Se Cd Se Cd Se Cd Se Cd Se Cd Se Cd Se Cd Se Cd Se Cd Se Cd Se Cd Se Cd Se Cd Se Cd Se Cd Se Cd Se Cd Se Cd Se Cd Se Cd Se Cd Se Cd Se Cd Se Cd Se Cd Se Cd Se Cd Se Cd Se Cd Se Cd Se Pb Pb O O O O Pb Pb Pb Pb O O O O Pb Pb Pb Pb O O O O Pb Pb Pb Pb O O O O Pb Pb Pb Pb O O O O Pb Pb Pb Pb O O O O Pb Pb Pb Pb O O O O Pb Pb Pb Pb O O O O Pb Pb Pb Pb O O O O Pb Pb Pb Pb O O O O Pb Pb Pb Pb O O O O Pb Pb Pb Pb O O O O Pb Pb Pb Pb O O O O Pb Pb Pb Pb O O O O Pb Pb Pb Pb O O O O Pb Pb Pb Pb O O O O Pb Pb", "substrate_atoms": 88, "positions_from_the_learned_potential_A": [[-8.64, 6.59, 8.17], [-6.48, 7.8, 7.44], [-6.48, 9.18, 9.67], [-8.64, 10.71, 9.84], [-8.64, 6.15, 11.99], [-6.48, 7.68, 11.9], [-6.48, 9.17, 14.1], [-8.64, 10.69, 14.1], [-8.64, 6.11, 16.26], [-6.48, 7.64, 16.26], [-6.48, 9.17, 18.42], [-8.64, 10.69, 18.42], [-8.64, 6.11, 20.58], [-6.48, 7.64, 20.58], [-6.48, 9.17, 22.74], [-8.64, 10.69, 22.74], [-8.63, 6.15, 24.83], [-6.48, 7.68, 24.94], [-6.49, 9.22, 27.12], [-8.67, 10.7, 26.99], [-8.62, 6.56, 28.66], [-6.5, 7.85, 29.37], [-4.32, 6.59, 8.17], [-2.15, 7.8, 7.44], [-6.48, 3.07, 9.67], [-8.64, 4.6, 9.84], [-4.32, 6.15, 11.99], [-2.16, 7.68, 11.9], [-6.48, 3.06, 14.1], [-8.64, 4.58, 14.1], [-4.32, 6.11, 16.26], [-2.16, 7.64, 16.26], [-6.48, 3.06, 18.42], [-8.64, 4.58, 18.42], [-4.32, 6.11, 20.58], [-2.16, 7.64, 20.58], [-6.48, 3.06, 22.74], [-8.64, 4.58, 22.74], [-4.32, 6.16, 24.83], [-2.15, 7.68, 24.95], [-6.45, 3.08, 27.16], [-8.62, 4.59, 27.01], [-4.31, 6.61, 28.74], [-2.11, 7.78, 29.39], [0.0, 0.48, 8.17], [-10.8, 7.8, 7.44], [2.17, 3.07, 9.67], [0.0, 4.6, 9.84], [0.01, 0.04, 11.99], [-10.8, 7.68, 11.9], [2.16, 3.06, 14.1], [-0.0, 4.58, 14.1], [0.0, 0.0, 16.26], [-10.8, 7.64, 16.26], [2.16, 3.06, 18.42], [-0.0, 4.58, 18.42], [0.0, 0.0, 20.58], [-10.8, 7.64, 20.58], [2.16, 3.06, 22.74], [-0.0, 4.58, 22.74], [-0.0, 0.04, 24.82], [-10.8, 7.67, 24.94], [-10.81, 9.15, 27.15], [0.03, 4.62, 26.99], [-0.03, 0.46, 28.63], [-10.81, 7.73, 29.37], [0.0, 6.59, 8.17], [-2.15, 1.69, 7.44], [-2.16, 3.07, 9.67], [-4.32, 4.6, 9.84], [0.01, 6.15, 11.99], [-2.16, 1.57, 11.9], [-2.16, 3.06, 14.1], [-4.32, 4.58, 14.1], [0.0, 6.11, 16.26], [-2.16, 1.53, 16.26], [-2.16, 3.06, 18.42], [-4.32, 4.58, 18.42], [-0.0, 6.11, 20.58], [-2.16, 1.53, 20.58], [-2.16, 3.06, 22.74], [-4.32, 4.58, 22.74], [0.01, 6.17, 24.82], [-2.15, 1.58, 24.94], [-2.16, 3.15, 27.1], [-4.33, 4.66, 27.04], [0.06, 6.61, 28.62], [-2.14, 1.77, 29.33], [-4.62, 4.16, 53.04], [-1.53, 2.56, 53.04], [-2.51, 4.73, 52.47], [-3.64, 1.98, 52.47], [-2.02, 7.33, 50.9], [-5.21, 3.96, 50.9], [0.09, 7.91, 50.33], [-3.01, 9.51, 50.33], [-4.63, 4.15, 47.1], [-1.54, 2.56, 47.1], [-2.52, 4.72, 46.53], [-3.65, 1.97, 46.53], [-2.03, 7.32, 44.96], [-5.22, 3.96, 44.96], [0.08, 7.91, 44.38], [-3.01, 9.49, 44.38], [-4.63, 4.15, 41.18], [-1.54, 2.56, 41.18], [-2.52, 4.72, 40.61], [-3.65, 1.97, 40.61], [-2.03, 7.32, 39.04], [-5.22, 3.96, 39.04], [0.08, 7.91, 38.46], [-3.01, 9.49, 38.46], [-4.62, 4.15, 35.24], [-1.52, 2.57, 35.22], [-2.52, 4.71, 34.64], [-3.63, 1.99, 34.69], [-2.04, 7.34, 33.1], [-5.23, 3.95, 33.11], [0.09, 7.92, 32.53], [-3.02, 9.49, 32.52], [-11.11, 7.21, 53.04], [-8.01, 5.62, 53.04], [-8.99, 7.78, 52.47], [-10.13, 5.04, 52.47], [-8.5, 10.39, 50.9], [-11.7, 7.02, 50.9], [-6.39, 10.96, 50.33], [3.48, 6.46, 50.33], [-11.12, 7.2, 47.1], [-8.02, 5.61, 47.1], [-9.0, 7.78, 46.53], [-10.13, 5.03, 46.53], [-8.51, 10.37, 44.96], [-11.7, 7.01, 44.96], [-6.4, 10.96, 44.38], [3.47, 6.44, 44.38], [-11.12, 7.2, 41.18], [-8.02, 5.61, 41.18], [-9.0, 7.78, 40.61], [-10.13, 5.03, 40.61], [-8.51, 10.37, 39.04], [-11.7, 7.01, 39.04], [-6.4, 10.96, 38.46], [3.47, 6.44, 38.46], [-11.08, 7.22, 35.22], [-7.97, 5.63, 35.22], [-8.96, 7.79, 34.7], [-10.07, 5.05, 34.65], [-8.45, 10.4, 33.11], [-11.66, 7.03, 33.09], [-6.35, 10.95, 32.5], [3.52, 6.45, 32.52], [-5.71, 8.74, 53.04], [-2.61, 7.14, 53.04], [-3.59, 9.31, 52.47], [-4.72, 6.57, 52.47], [-7.42, 5.81, 50.9], [-6.29, 8.54, 50.9], [-5.31, 6.38, 50.33], [-8.41, 7.98, 50.33], [-5.72, 8.73, 47.1], [-2.62, 7.14, 47.1], [-3.6, 9.31, 46.53], [-4.73, 6.56, 46.53], [-7.43, 5.79, 44.96], [-6.3, 8.54, 44.96], [-5.32, 6.38, 44.38], [-8.42, 7.97, 44.38], [-5.72, 8.73, 41.18], [-2.62, 7.14, 41.18], [-3.6, 9.31, 40.61], [-4.73, 6.56, 40.61], [-7.43, 5.79, 39.04], [-6.3, 8.54, 39.04], [-5.32, 6.38, 38.46], [-8.42, 7.97, 38.46], [-5.69, 8.76, 35.24], [-2.6, 7.13, 35.23], [-3.58, 9.3, 34.7], [-4.72, 6.57, 34.69], [-7.4, 5.83, 33.09], [-6.25, 8.55, 33.1], [-5.28, 6.37, 32.54], [-8.39, 7.99, 32.53], [0.78, 5.69, 53.04], [-9.09, 10.2, 53.04], [2.89, 6.26, 52.47], [1.76, 3.51, 52.47], [-0.94, 2.75, 50.9], [0.19, 5.49, 50.9], [1.17, 3.33, 50.33], [-1.93, 4.93, 50.33], [0.77, 5.68, 47.1], [-9.1, 10.2, 47.1], [2.88, 6.25, 46.53], [1.75, 3.5, 46.53], [-0.95, 2.74, 44.96], [0.18, 5.48, 44.96], [1.16, 3.32, 44.38], [-1.93, 4.91, 44.38], [0.77, 5.68, 41.18], [-9.1, 10.2, 41.18], [2.88, 6.25, 40.61], [1.75, 3.5, 40.61], [-0.95, 2.74, 39.04], [0.18, 5.48, 39.04], [1.16, 3.32, 38.46], [-1.93, 4.91, 38.46], [0.78, 5.69, 35.22], [-9.07, 10.21, 35.23], [2.89, 6.26, 34.66], [1.79, 3.52, 34.68], [-0.93, 2.74, 33.09], [0.18, 5.5, 33.09], [1.2, 3.33, 32.51], [-1.92, 4.91, 32.5]], "relaxed_positions_A": [[-8.64, 6.59, 8.17], [-6.48, 7.8, 7.44], [-6.48, 9.18, 9.67], [-8.64, 10.71, 9.84], [-8.64, 6.15, 11.99], [-6.48, 7.68, 11.9], [-6.48, 9.17, 14.1], [-8.64, 10.69, 14.1], [-8.64, 6.11, 16.26], [-6.48, 7.64, 16.26], [-6.48, 9.17, 18.42], [-8.64, 10.69, 18.42], [-8.64, 6.11, 20.58], [-6.48, 7.64, 20.58], [-6.48, 9.17, 22.74], [-8.64, 10.69, 22.74], [-8.64, 6.14, 24.87], [-6.48, 7.67, 24.92], [-6.49, 9.18, 27.13], [-8.67, 10.69, 27.01], [-8.64, 6.51, 28.73], [-6.52, 7.84, 29.37], [-4.32, 6.59, 8.17], [-2.15, 7.8, 7.44], [-6.48, 3.07, 9.67], [-8.64, 4.6, 9.84], [-4.32, 6.15, 11.99], [-2.16, 7.68, 11.9], [-6.48, 3.06, 14.1], [-8.64, 4.58, 14.1], [-4.32, 6.11, 16.26], [-2.16, 7.64, 16.26], [-6.48, 3.06, 18.42], [-8.64, 4.58, 18.42], [-4.32, 6.11, 20.58], [-2.16, 7.64, 20.58], [-6.48, 3.06, 22.74], [-8.64, 4.58, 22.74], [-4.32, 6.14, 24.87], [-2.15, 7.68, 24.94], [-6.46, 3.05, 27.17], [-8.63, 4.57, 27.01], [-4.32, 6.56, 28.87], [-2.11, 7.78, 29.41], [0.0, 0.48, 8.17], [-10.8, 7.8, 7.44], [2.17, 3.07, 9.67], [0.0, 4.6, 9.84], [0.01, 0.04, 11.99], [-10.8, 7.68, 11.9], [2.16, 3.06, 14.1], [0.0, 4.58, 14.1], [0.0, 0.0, 16.26], [-10.8, 7.64, 16.26], [2.16, 3.06, 18.42], [0.0, 4.58, 18.42], [0.0, 0.0, 20.58], [-10.8, 7.64, 20.58], [2.16, 3.06, 22.74], [0.0, 4.58, 22.74], [-0.01, 0.03, 24.86], [-10.8, 7.66, 24.92], [-10.81, 9.13, 27.16], [0.02, 4.6, 27.0], [-0.03, 0.43, 28.71], [-10.81, 7.74, 29.38], [0.0, 6.59, 8.17], [-2.15, 1.69, 7.44], [-2.16, 3.07, 9.67], [-4.32, 4.6, 9.84], [0.01, 6.15, 11.99], [-2.16, 1.57, 11.9], [-2.16, 3.06, 14.1], [-4.32, 4.58, 14.1], [0.0, 6.11, 16.26], [-2.16, 1.53, 16.26], [-2.16, 3.06, 18.42], [-4.32, 4.58, 18.42], [0.0, 6.11, 20.58], [-2.16, 1.53, 20.58], [-2.16, 3.06, 22.74], [-4.32, 4.58, 22.74], [0.01, 6.16, 24.85], [-2.16, 1.58, 24.93], [-2.18, 3.13, 27.11], [-4.34, 4.66, 27.08], [0.05, 6.55, 28.7], [-2.15, 1.75, 29.33], [-4.6, 4.16, 52.99], [-1.51, 2.57, 52.99], [-2.49, 4.74, 52.42], [-3.62, 1.99, 52.42], [-2.0, 7.34, 50.85], [-5.19, 3.97, 50.85], [0.11, 7.92, 50.28], [-2.98, 9.52, 50.28], [-4.61, 4.15, 47.05], [-1.52, 2.56, 47.05], [-2.5, 4.73, 46.48], [-3.63, 1.98, 46.48], [-2.01, 7.32, 44.91], [-5.2, 3.96, 44.91], [0.1, 7.91, 44.33], [-2.99, 9.5, 44.33], [-4.61, 4.15, 41.13], [-1.52, 2.56, 41.13], [-2.5, 4.73, 40.56], [-3.63, 1.98, 40.56], [-2.01, 7.32, 38.99], [-5.2, 3.96, 38.99], [0.1, 7.91, 38.41], [-2.99, 9.5, 38.41], [-4.61, 4.15, 35.22], [-1.52, 2.56, 35.2], [-2.51, 4.71, 34.6], [-3.64, 1.98, 34.66], [-2.04, 7.33, 33.07], [-5.22, 3.95, 33.08], [0.09, 7.91, 32.51], [-3.01, 9.5, 32.51], [-11.08, 7.22, 52.99], [-7.99, 5.62, 52.99], [-8.97, 7.79, 52.42], [-10.1, 5.05, 52.42], [-8.48, 10.4, 50.85], [-11.67, 7.02, 50.85], [-6.37, 10.97, 50.28], [3.5, 6.46, 50.28], [-11.09, 7.21, 47.05], [-8.0, 5.62, 47.05], [-8.98, 7.78, 46.48], [-10.11, 5.03, 46.48], [-8.49, 10.38, 44.91], [-11.68, 7.02, 44.91], [-6.38, 10.97, 44.33], [3.49, 6.44, 44.33], [-11.09, 7.21, 41.13], [-8.0, 5.62, 41.13], [-8.98, 7.78, 40.56], [-10.11, 5.03, 40.56], [-8.49, 10.38, 38.99], [-11.68, 7.02, 38.99], [-6.38, 10.97, 38.41], [3.49, 6.44, 38.41], [-11.07, 7.22, 35.21], [-7.98, 5.62, 35.21], [-8.96, 7.8, 34.67], [-10.07, 5.05, 34.6], [-8.45, 10.39, 33.1], [-11.65, 7.03, 33.07], [-6.35, 10.96, 32.48], [3.53, 6.45, 32.51], [-5.68, 8.75, 52.99], [-2.59, 7.15, 52.99], [-3.57, 9.32, 52.42], [-4.7, 6.57, 52.42], [-7.4, 5.81, 50.85], [-6.27, 8.55, 50.85], [-5.29, 6.39, 50.28], [-8.38, 7.99, 50.28], [-5.69, 8.74, 47.05], [-2.6, 7.15, 47.05], [-3.58, 9.31, 46.48], [-4.71, 6.56, 46.48], [-7.41, 5.8, 44.91], [-6.28, 8.55, 44.91], [-5.3, 6.39, 44.33], [-8.39, 7.97, 44.33], [-5.69, 8.74, 41.13], [-2.6, 7.15, 41.13], [-3.58, 9.31, 40.56], [-4.71, 6.56, 40.56], [-7.41, 5.8, 38.99], [-6.28, 8.55, 38.99], [-5.3, 6.39, 38.41], [-8.39, 7.97, 38.41], [-5.68, 8.76, 35.21], [-2.6, 7.13, 35.21], [-3.56, 9.3, 34.66], [-4.72, 6.57, 34.65], [-7.39, 5.83, 33.07], [-6.24, 8.54, 33.07], [-5.28, 6.37, 32.52], [-8.38, 8.0, 32.51], [0.8, 5.69, 52.99], [-9.07, 10.21, 52.99], [2.92, 6.26, 52.42], [1.78, 3.52, 52.42], [-0.92, 2.76, 50.85], [0.21, 5.5, 50.85], [1.19, 3.33, 50.28], [-1.9, 4.94, 50.28], [0.79, 5.68, 47.05], [-9.08, 10.2, 47.05], [2.9, 6.26, 46.48], [1.77, 3.51, 46.48], [-0.93, 2.74, 44.91], [0.2, 5.49, 44.91], [1.18, 3.33, 44.33], [-1.91, 4.92, 44.33], [0.79, 5.68, 41.13], [-9.08, 10.2, 41.13], [2.9, 6.26, 40.56], [1.77, 3.51, 40.56], [-0.93, 2.74, 38.99], [0.2, 5.49, 38.99], [1.18, 3.33, 38.41], [-1.91, 4.92, 38.41], [0.79, 5.69, 35.21], [-9.07, 10.2, 35.23], [2.9, 6.26, 34.62], [1.79, 3.51, 34.64], [-0.93, 2.73, 33.06], [0.18, 5.49, 33.08], [1.19, 3.33, 32.5], [-1.91, 4.92, 32.48]], "largest_force_eV_per_A": 0.017}, "run_times": ["structure search with the learned potential PET-MAD and D3 (216 atoms): 385 s on 16 vCPUs (AMD EPYC).", "r²SCAN+rVV10 potentials and edges of a bulk crystal in our DFT code, 2 runs (2 to 8 atoms): 3 to 6 s each on 16 vCPUs (AMD EPYC, Intel Xeon).", "HSE06 band edges of a bulk crystal in our DFT code, 2 runs (2 to 8 atoms): 5 to 11 s each on 16 vCPUs (AMD EPYC, Intel Xeon).", "r²SCAN+rVV10 relaxation of a slab in our DFT code, 3 runs (88 to 216 atoms): 91 to 1,094 s each on 16 vCPUs (Intel Xeon).", "r²SCAN+rVV10 single point of a slab in our DFT code (216 atoms): 407 s on 60 vCPUs (Intel Xeon).", "r²SCAN+rVV10 single point of a slab in our DFT code, 2 runs (88 to 128 atoms): 104 to 204 s each on 16 vCPUs (Intel Xeon)."]}